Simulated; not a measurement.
{"formula": "CsH3As4O12", "space_group": "P1", "property": "effective masses", "method": {"name": "r²SCAN without spin–orbit coupling or phonons, as the bare bands' conductivity masses, averaged over each edge's carriers at 300 K", "program": "The DFT code and BoltzTraP2 26.3.1", "known_error": "We have no test on bands as narrow as its holes', whose masses depend strongly on the functional, and whose real carriers often hop as small polarons, while in our tests the electrons' masses of 12 semiconductors were 8% off HSE06's."}, "notes": ["A carrier's mass is the harmonic mean over directions.", "The distance to the next band is the least at one k-point, among the states within 0.1 eV of the edge.", "A density-of-states mass gives the effective density of states at 300 K, and can lie under the conductivity mass where a band isn't parabolic.", "Values are capped at 50 mₑ. A heavier mass is only rough, and the interpolation's noise can make it far too light.", "Coordinates of k are in the reciprocal axes of the conventional cell.", "The remaining notes are on the crystal's structure and ground state.", "The gap in r²SCAN is typically 20 to 30% too narrow, by our tests."], "structure": {"cell": {"a": 5.211, "b": 7.187, "c": 8.013, "alpha": 114.93, "beta": 94.51, "gamma": 95.14}, "sites": [["Cs", "1a", -0.0051, -0.0024, -0.0009], ["H", "1a", 0.4665, 0.0279, 0.6833], ["H", "1a", 0.5147, 0.956, 0.3171], ["H", "1a", 0.9671, 0.5163, 0.0232], ["As", "1a", 0.1407, 0.3624, 0.6929], ["As", "1a", 0.3886, 0.6744, 0.5587], ["As", "1a", 0.5905, 0.3085, 0.4472], ["As", "1a", 0.8358, 0.6223, 0.3182], ["O", "1a", 0.1028, 0.7601, 0.4737], ["O", "1a", 0.0926, 0.3577, 0.8911], ["O", "1a", 0.2076, 0.6135, 0.7236], ["O", "1a", 0.3094, 0.4101, 0.3821], ["O", "1a", 0.4038, 0.2376, 0.6127], ["O", "1a", 0.4773, 0.927, 0.735], ["O", "1a", 0.5013, 0.058, 0.267], ["O", "1a", 0.5774, 0.7503, 0.3911], ["O", "1a", 0.6752, 0.5764, 0.6193], ["O", "1a", 0.7733, 0.3704, 0.2771], ["O", "1a", 0.874, 0.6342, 0.1157], ["O", "1a", 0.8805, 0.2255, 0.5255]], "relaxed_in": "r²SCAN", "starting_structure": "a guess, made by putting other elements into another crystal's structure, and relaxing or resizing it with learned potentials"}, "values": {"electron_mass_mₑ": 0.59, "electron_masses_by_direction_mₑ": {"at 14° from a": 0.48, "at 13° from [01−1]": 0.61, "at 15° from [111]": 0.76}, "electron_density_of_states_mass_mₑ": 0.59, "effective_density_of_conduction_states_at_300_K_per_cm3": 1.1e+19, "conduction_bottom_at": "Γ", "distance_to_the_next_conduction_band_eV": 1.22, "hole_mass_mₑ": 15, "hole_masses_by_direction_mₑ": {"at 6° from a": 6.2, "at 6° from [01−1]": 39, "at 14° from [011]": "over 50"}, "hole_density_of_states_mass_mₑ": 13, "effective_density_of_valence_states_at_300_K_per_cm3": 1.2e+21, "valence_top_at": "zone-boundary point k = (0, 0.5, 0)", "distance_to_the_next_valence_band_eV": 0.07}, "ground_state": {"method": "r²SCAN", "program": "dft", "energy_above_hull_meV_per_atom": 0, "magnetic_order": "none"}, "notes_on_the_results": {"notes": ["Holes, whose edge lies at the zone-boundary point k = (0, 0.5, 0): 6.23 mₑ at 6° from a, 39.1 at 6° from [01−1] and 88 at 14° from [011], with a harmonic mean of 15.2. Their density-of-states mass, with all bands and valleys, is 13.2 mₑ. At the edge's own wavevector, the next band lies 0.15 eV lower. Among the states within 0.1 eV of the edge, that vertical distance falls to about 0.07 eV."]}, "run_times": {"this_property": ["r²SCAN single point with band energies, 5 runs (20 atoms, 45 k-points): from 21 s (bands at 101 k-points) to 34 s (bands at 320 k-points) on 16 vCPUs, summing to 2.4 min.", "BoltzTraP2, band interpolation and Boltzmann transport (20 atoms, 5 bands, 630 irreducible k-points): 8 s on 4 vCPUs (AMD EPYC).", "Together these used 38 vCPU-minutes."]}}